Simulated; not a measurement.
{"formula": "YPd2Al4", "space_group": "Pnma", "property": "Bader charges", "method": {"name": "r²SCAN, with Bader's analysis of the density", "program": "our DFT code", "known_error": "In our tests on over 100 crystals, our DFT code's and VASP's mean charges of an element differed by 0.01 e in the median, and by about 0.3 e at most, in perchlorates, where our DFT code's match a calculation with all the electrons."}, "notes": ["Sites are numbered by element in the order of the structure's list, and are given only where an element's atoms differ by 0.05 e or more.", "A Bader charge is not an oxidation state: in a salt it's usually smaller, and in an alloy it also counts how the atoms share the space.", "Our own script averages the atoms' charges, and gives any maximum of the density on a bond between two like atoms of a non-metal or metalloid to those atoms.", "Electrons between the atoms, as in an electride, count as an atom's unless the density has a maximum there."], "structure": {"cell": {"a": 17.209, "b": 4.294, "c": 6.558}, "sites": [["Y", "4c", 0.1396, 0.25, 0.0116], ["Pd", "4c", 0.2163, 0.25, 0.526], ["Pd", "4c", 0.4625, 0.25, 0.7429], ["Al", "4c", 0.0711, 0.25, 0.4925], ["Al", "4c", 0.3064, 0.25, 0.2246], ["Al", "4c", 0.3138, 0.25, 0.8213], ["Al", "4c", 0.4655, 0.25, 0.3354]], "relaxed_in": "r²SCAN", "starting_structure": "a guess, made by putting other elements into a known structure and scaling its cell"}, "values": {"mean_charges_e": {"Y": 1.56, "Pd": -3.17, "Al": 1.2}, "charges_of_unlike_sites_e": {"Pd1": -3.42, "Pd2": -2.93, "Al1": 1.48, "Al2": 1.03, "Al3": 1.39, "Al4": 0.89}, "mean_basin_volumes_Å3": {"Y": 15.4, "Pd": 30.9, "Al": 11.0}}, "ground_state": {"method": "r²SCAN", "program": "our DFT code", "energy_above_hull_meV_per_atom": 45, "magnetic_order": "none"}, "run_times": {"this_property": ["Our DFT code, r²SCAN single point with Bader charges (28 atoms, 192 k-points): 51 s on 16 vCPUs (Intel Xeon)."]}}